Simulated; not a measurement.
{"material": "F-43m CdTe(110) on P-4m2 InGaSb₂(100) [zincblende (110)]", "family": "junctions of semiconductors and insulators", "design": {"substrate": "InGaSb2", "film": "CdTe", "fit": 1}, "method": "One abrupt interface between two stoichiometric slabs in vacuum, at 0 K, with the film strained to the substrate. Indices are on the axes of each space group's standard setting. Each crystal was relaxed beforehand in r²SCAN+rVV10 in VASP. The learned potential PET-MAD ranked its faces and endings, and with D3 chose the arrangement, and but for magnetic metals and some other magnets set the film's thinning and inner displacements and each slab's far face, which DFT holds as they are. r²SCAN+rVV10 in our DFT code (PAW, 480 eV, dipole correction) relaxed up to 6 Å on each side of the interface, and the same atoms of each slab alone, for up to three pairs of endings. The values are those of the pair with the highest work of separation less the cost of its two cuts, which is the potential's less what the bare slabs gain in DFT. Band edges are those of the unstrained bulk crystals in HSE06, plus any spin–orbit shift from r²SCAN in VASP, lined up by the atoms' potentials in each slab's middle, and followed to the interface along any field there.", "check_against_measurements": {"summary": "The valence offsets were compared with published measurements on 103 pairs, whatever face was measured, and the conduction offsets on 40, many of them derived from measured gaps. They were 0.91 and 0.93 eV off (root mean square). Half of the valence offsets were within 0.38 eV, but 19 missed by over 1 eV, and the worst by 3.9 eV. Sorted afterwards, those with a face that is said to be made neutral by a partly filled plane, or with a warning of a field, did no better than predicting no change, and those with a gap of over 6 eV were about 1.2 eV off. The work and the dipole are unchecked. About a fifth of the library was added after this comparison: most of its magnets, ordered alloys and semimetals, every crystal of over 24 atoms, and those with Pr, Nd or a noble gas.", "properties": {"valence offset": {"bar": "missed, with a mean error in a change of 0.92 eV, against a bar of 0.35 and 1.76 for predicting no change", "least_change_taken_as_resolved": "0.95 eV"}, "conduction offset": {"bar": "missed, with a mean error in a change of 0.70 eV, against a bar of 0.35 and 1.42 for predicting no change", "least_change_taken_as_resolved": "0.95 eV"}}}, "known_limit": "Our DFT code often warns that a k-mesh, which is shifted off Γ, lacks the crystal's symmetry. For 107 bulk crystals with that warning, the HSE06 gaps were within 0.1 eV of VASP's. Its effect on the slabs is untested.", "warnings": ["Under this face, InGaSb₂'s ordered cell has planes with unlike shares of In and Ga, where a random alloy's are alike. So its bare levels and the values belong to this ordering and ending, and needn't be the alloy's.", "InGaSb₂ is a small ordered cell, which stands for a crystal whose mixed atoms are usually disordered. Its gap and band edges may differ from a random one's by a few tenths of an eV.", "Nothing tests how far the two crystals would react in time, or whether this interface could be grown. Other faces, endings or oxygen contents can give very different values."], "caution": "Some of these results are doubtful; see the notes after them.", "substrate": {"formula": "InGaSb2", "space_group": "P-4m2", "lattice_lengths_A": [4.445, 4.445, 6.388], "face": "(100)", "cells_in_the_ending": 1, "outer_planes_before_relaxing": "InSb, GaSb at 2.2 Å", "on_the_relaxed_bare_face": "each element's outermost atom lies at a depth of 0.0 Å for Sb, 0.7 Å for In and 2.4 Å for Ga", "hse06_gap_eV": 0.11, "r2scan_rvv10_gap_without_spin_orbit_coupling_eV": 0.06, "spin_orbit_coupling_included": true, "bare_ionisation_energy_eV": 4.44, "bare_electron_affinity_eV": 4.33}, "film": {"formula": "CdTe", "space_group": "F-43m", "lattice_lengths_A": [6.527, 6.527, 6.527], "face": "(110)", "cells_in_the_ending": 1, "outer_planes_before_relaxing": "CdTe, CdTe at 2.3 Å", "on_the_relaxed_bare_face": "each element's outermost atom lies at a depth of 0.0 Å for Te and 0.9 Å for Cd", "note": "The lattice lengths are the unstrained crystal's, and the bare levels the strained film's.", "hse06_gap_eV": 1.29, "r2scan_rvv10_gap_without_spin_orbit_coupling_eV": 1.17, "spin_orbit_coupling_included": true, "bare_ionisation_energy_eV": 5.39, "bare_electron_affinity_eV": 4.09}, "fit": "1 cell of CdTe(110) on 1 of InGaSb₂(100), with [1-10] along [010], in 28.4 Å² and 40 atoms; the film is strained by −2.1% and −3.7% in the plane and +2.9% along its normal", "values": {"valence_offset_eV": -0.87, "conduction_offset_eV": 0.31, "work_of_separation_J_per_m2": 0.94, "shortest_distance_across_A": 2.77, "interface_dipole_eV": 0.08, "alignment": "straddling (type I), with the lower conduction edge in InGaSb₂ and the higher valence edge in InGaSb₂"}, "standard_errors": {"valence_offset_eV": 0.03, "conduction_offset_eV": 0.03, "interface_dipole_eV": 0.04, "shortest_distance_across_A": 0.04}, "definitions": {"valence_offset_eV": "The film's valence edge less the substrate's.", "conduction_offset_eV": "The film's conduction edge less the substrate's.", "work_of_separation_J_per_m2": "The energy to part the interface into two relaxed slabs, with the film still strained.", "shortest_distance_across_A": "The shortest distance between an atom of the substrate and one of the film.", "interface_dipole_eV": "How far joining raises the film's levels against the substrate's, from where a common vacuum level puts them.", "standard_errors": "Rough allowances for tied endings, a field in a slab, charge in r²SCAN's bands or a semimetal's gap on the k-mesh. They aren't statistical, and leave out the method's own error."}, "search": ["the learned potential PET-MAD, with D3's dispersion, relaxed 32 placings of 2 pairs of endings, and has a work of separation of 0.96 J/m² for this one", "InGaSb₂ ends, before relaxing and in one cell of its face, in InSb, GaSb at 2.2 Å", "CdTe ends, before relaxing and in one cell of its face, in CdTe, CdTe at 2.3 Å", "InGaSb₂'s indices are on its ordered cell's axes, and its (100) is the (110) face of its parent zincblende"], "other_endings": ["in the same DFT with InGaSb₂ ending in GaSb, InSb at 2.2 Å, which ranks 0.01 J/m² behind: valence offset −0.80 eV, conduction offset +0.38 eV, dipole +0.00 eV and work of separation 0.94 J/m², with a bare ionisation energy of 4.59 eV for InGaSb₂ and Te–Ga nearest across (its joined cell's furthest atom, of Ga, moved 0.13 Å)", "another pair of endings ties with the first, in this ranking or in the potential's alone, so its values could have come first"], "bonding": "shortest distance across 2.77 Å (Cd–Sb, the film's atom first); contacts within 1.17 times their covalent radii and 0.7 Å of both atoms' shortest: Cd–Sb 3.5 per nm² at 2.77 Å, Te–In 3.5 per nm² at 2.83 Å", "structure": {"cell_A": [[4.445, 0.0, 0.0], [0.0, 6.388, 0.0], [0.0, 0.0, 57.6]], "symbols": "Ga Sb In Sb Ga Sb In Sb Ga Sb In Sb Ga Sb In Sb Ga Sb In Sb Cd Te Cd Te Cd Te Cd Te Cd Te Cd Te Cd Te Cd Te Cd Te Cd Te", "substrate_atoms": 20, "positions_from_the_learned_potential_A": [[2.22, 2.76, 7.53], [4.44, 1.56, 6.67], [0.0, 0.08, 9.11], [2.22, 4.74, 9.27], [2.22, 3.19, 11.43], [0.0, 1.71, 11.43], [0.0, 0.0, 13.66], [2.22, 4.68, 13.66], [2.22, 3.19, 15.88], [0.0, 1.71, 15.88], [0.0, 0.0, 18.1], [2.22, 4.68, 18.1], [2.22, 3.19, 20.32], [0.0, 1.71, 20.32], [0.0, 0.02, 22.57], [2.22, 4.7, 22.52], [2.22, 3.22, 24.73], [0.0, 1.74, 24.79], [0.0, 6.32, 26.94], [2.22, 4.66, 26.93], [0.02, 5.7, 50.08], [2.25, 4.32, 50.93], [2.24, 3.09, 48.42], [0.02, 1.37, 48.25], [0.02, 6.18, 45.95], [2.25, 4.5, 45.94], [2.24, 2.99, 43.57], [0.02, 1.3, 43.57], [0.02, 6.18, 41.19], [2.25, 4.5, 41.19], [2.24, 2.99, 38.82], [0.02, 1.3, 38.82], [0.02, 6.18, 36.44], [2.25, 4.5, 36.44], [2.24, 2.99, 34.07], [0.02, 1.3, 34.07], [0.02, 6.15, 31.73], [2.24, 4.47, 31.68], [2.23, 3.09, 29.22], [0.01, 1.35, 29.39]], "relaxed_positions_A": [[2.22, 2.76, 7.53], [4.44, 1.56, 6.67], [0.0, 0.08, 9.11], [2.22, 4.74, 9.27], [2.22, 3.19, 11.43], [0.0, 1.71, 11.43], [0.0, 0.0, 13.66], [2.22, 4.68, 13.66], [2.22, 3.19, 15.88], [0.0, 1.71, 15.88], [0.0, 0.0, 18.1], [2.22, 4.68, 18.1], [2.22, 3.19, 20.32], [0.0, 1.71, 20.32], [0.0, 0.02, 22.57], [2.22, 4.7, 22.52], [2.22, 3.22, 24.73], [0.0, 1.74, 24.79], [0.0, 6.32, 26.94], [2.22, 4.66, 26.93], [0.02, 5.7, 50.08], [2.25, 4.32, 50.93], [2.24, 3.09, 48.42], [0.02, 1.37, 48.25], [0.02, 6.18, 45.95], [2.25, 4.5, 45.94], [2.24, 2.99, 43.57], [0.02, 1.3, 43.57], [0.02, 6.18, 41.19], [2.25, 4.5, 41.19], [2.24, 2.99, 38.82], [0.02, 1.3, 38.82], [0.02, 6.18, 36.44], [2.25, 4.5, 36.44], [2.24, 2.99, 34.07], [0.02, 1.3, 34.07], [0.02, 6.15, 31.73], [2.24, 4.47, 31.68], [2.23, 3.09, 29.22], [0.01, 1.35, 29.39]], "largest_force_eV_per_A": 0.063}, "notes_on_the_results": {"warnings": ["r²SCAN inverts InGaSb₂'s bands, at least with spin–orbit coupling, so its shifts are those of its p and s levels at Γ, which were told apart once beforehand. Its edges are less sure for that."]}, "run_times": ["structure search with the learned potential PET-MAD and D3 (40 atoms): 134 s on 16 vCPUs (Intel Xeon).", "r²SCAN+rVV10 potentials and edges of a bulk crystal in our DFT code, 2 runs (2 to 4 atoms): 4 s each on 16 vCPUs (AMD EPYC).", "HSE06 band edges of a bulk crystal in our DFT code, 2 runs (2 to 4 atoms): 6 to 9 s each on 16 vCPUs (AMD EPYC).", "r²SCAN+rVV10 relaxation of a slab in our DFT code, 5 runs (20 to 40 atoms): 18 to 122 s each on 16 vCPUs (AMD EPYC, Intel Xeon).", "r²SCAN+rVV10 single point of a slab in our DFT code, 5 runs (20 to 40 atoms): 12 to 78 s each on 16 vCPUs (AMD EPYC, Intel Xeon)."]}